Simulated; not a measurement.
{"subject": "Segregation of Cu to the (21-31) twin boundary of Ru (hcp)", "series": ["Guests at the (21-31) twin boundary of Ru (hcp), in which the guest changes", "Cu at the grain boundaries of Ru (hcp), in which the boundary changes", "Cu at the (21-31) twin boundary of hcp metals, in which the host changes"], "method": "Plane-wave PAW r²SCAN, at a cutoff of 450 eV, with no spin–orbit coupling, zero-point energy or entropy. The periodic cell has 168 sites and one guest for every 0.93 nm² of the boundary, 8.9 Å from its images. Its size is fixed, and its second boundary, whose atoms are held, is 12.4 Å away. The learned potential PET-MAD proposed forms at the boundary from 31 starts. r²SCAN relaxed 7 of those forms, mostly the likeliest to be lowest. The perfect crystal, in a cell of 96 sites, was searched likewise. The starts had the guest both on sites and in holes, and an atom that it replaces goes to the perfect crystal. A guest beside a vacancy wasn't tried, and a large one may lie lower there. Relaxations ran to 0.015 eV/Å, looser than the program's default, on 4 k-points with a Gaussian smearing of 0.25 eV. Each energy is a single point on 25 k-points, at a smearing of 0.15 eV, with a search for lower electronic states, extrapolated to no smearing. In those the program solves a few k-points and interpolates to the rest, which isn't its default, and the search's trials take a coarser mesh. The other cells' meshes are about as dense. The other methods are such single points on r²SCAN's lowest structures, scaled to their own volume of Ru: PBEsol (360 eV, lengths × 0.9954) and RPBE (360 eV, lengths × 1.0116). Neighbours are an element's atoms up to 1.25 times as far as its nearest. A segregation energy is a form's energy less that of the guest's lowest form in the perfect crystal, so a negative one means that the boundary binds it. Whether the guest would dissolve or precipitate isn't tested.", "known_errors": "In our tests on 14 cases in metals, twice the area moved the lowest segregation energy by 0.04 eV on average (6% of the mean size, and at most 0.20 eV), and the change in the work of separation by 0.05 eV on average (5% of the mean size, and at most 0.39 eV). Harder searches on other potentials found a form over 0.05 eV lower, in the bulk or at the boundary, in none of 40 random cases, and on the faces in 1 of 40.", "lab_check": "This sort missed its lab check, of segregation energies in metals. Differences between guests' enthalpies in one metal were off by 0.43 eV, or 139% of their measured size. The median of three of our higher-energy boundaries stood for a polycrystal. Ours is the lowest site's energy at 0 K, while a measurement is made hot, and averages over many sites.", "clean_boundary": {"method": "r²SCAN", "crystal": "hcp", "disorientation_deg": 31.92, "energy_J_m2": 1.965, "excess_volume_A": 0.3, "work_of_separation_J_m2": 5.08, "roomiest_hole_radius_A": 2.09, "roomiest_hole_radius_in_the_bulk_A": 1.89, "repeat_in_coincidence_cells": 1, "found_by": "A search of 1,665 trials on interatomic potentials, ranked by the learned PET-MAD, varied the grains' slide, the boundary's number of atoms and its repeat, at the crystal's composition. r²SCAN relaxed the lowest candidates, and this is the lowest of those that ended soundly, or the simplest that ties with it."}, "in_the_perfect_crystal": [{"form": "in place of Ru", "r²SCAN": {"site_without_the_guest": {"neighbours": "12 Ru at a mean 2.67 Å", "Voronoi_volume_A3": 13.5}, "guest_to_neighbours_A": {"Ru": [2.65, 2.65, 2.65, 2.65, 2.65, 2.65, 2.71, 2.71, 2.71, 2.71, 2.71, 2.71]}, "guest_Voronoi_volume_A3": 13.6, "largest_move_of_the_host_A": 0.02, "guest_Bader_charge_e": 0.07}}], "at_the_boundary": [{"form": "in place of Ru, 0.9 Å from the plane", "such_places_per_nm2": 3.21, "r²SCAN": {"site_without_the_guest": {"neighbours": "10 Ru at a mean 2.63 Å", "Voronoi_volume_A3": 14.2}, "guest_to_neighbours_A": {"Ru": [2.4, 2.55, 2.56, 2.59, 2.59, 2.61, 2.64, 2.68, 2.71, 2.81]}, "guest_Voronoi_volume_A3": 13.9, "largest_move_of_the_host_A": 0.07, "guest_Bader_charge_e": 0.02}}, {"form": "in place of Ru, 1.3 Å from the plane", "such_places_per_nm2": 3.21, "r²SCAN": {"site_without_the_guest": {"neighbours": "10 Ru at a mean 2.61 Å", "Voronoi_volume_A3": 13.8}, "guest_to_neighbours_A": {"Ru": [2.39, 2.52, 2.55, 2.57, 2.58, 2.6, 2.6, 2.65, 2.68, 2.84]}, "guest_Voronoi_volume_A3": 13.5, "largest_move_of_the_host_A": 0.07, "guest_Bader_charge_e": 0.01}}, {"form": "in place of Ru, 0.6 Å from the plane", "such_places_per_nm2": 3.21, "r²SCAN": {"site_without_the_guest": {"neighbours": "10 Ru at a mean 2.65 Å", "Voronoi_volume_A3": 14.7}, "guest_to_neighbours_A": {"Ru": [2.48, 2.57, 2.6, 2.62, 2.62, 2.63, 2.66, 2.66, 2.74, 2.83]}, "guest_Voronoi_volume_A3": 14.5, "largest_move_of_the_host_A": 0.05, "guest_Bader_charge_e": 0.04}}, {"form": "in place of Ru, 2.2 Å from the plane", "such_places_per_nm2": 3.21, "r²SCAN": {"site_without_the_guest": {"neighbours": "12 Ru at a mean 2.71 Å", "Voronoi_volume_A3": 14.2}, "guest_to_neighbours_A": {"Ru": [2.59, 2.62, 2.63, 2.64, 2.67, 2.72, 2.72, 2.72, 2.74, 2.74, 2.84, 3.0]}, "guest_Voronoi_volume_A3": 14.2, "largest_move_of_the_host_A": 0.08, "guest_Bader_charge_e": 0.09}}, {"form": "in place of Ru, 3.1 Å from the plane (the tightest site)", "such_places_per_nm2": 3.21, "r²SCAN": {"site_without_the_guest": {"neighbours": "12 Ru at a mean 2.65 Å", "Voronoi_volume_A3": 13.2}, "guest_to_neighbours_A": {"Ru": [2.59, 2.6, 2.6, 2.63, 2.63, 2.64, 2.66, 2.67, 2.69, 2.69, 2.7, 2.72]}, "guest_Voronoi_volume_A3": 13.2, "largest_move_of_the_host_A": 0.06, "guest_Bader_charge_e": 0.05}}, {"form": "in place of Ru, 0.6 Å from the plane (the roomiest site)", "such_places_per_nm2": 3.21, "r²SCAN": {"site_without_the_guest": {"neighbours": "10 Ru at a mean 2.72 Å", "Voronoi_volume_A3": 15.6}, "guest_to_neighbours_A": {"Ru": [2.54, 2.55, 2.59, 2.65, 2.67, 2.72, 2.75, 2.77, 2.87, 3.03]}, "guest_Voronoi_volume_A3": 15.5, "largest_move_of_the_host_A": 0.13, "guest_Bader_charge_e": 0.08}}, {"form": "in place of Ru, 3.5 Å from the plane", "such_places_per_nm2": 3.21, "r²SCAN": {"site_without_the_guest": {"neighbours": "12 Ru at a mean 2.66 Å", "Voronoi_volume_A3": 13.3}, "guest_to_neighbours_A": {"Ru": [2.58, 2.6, 2.62, 2.63, 2.63, 2.64, 2.65, 2.66, 2.66, 2.67, 2.77, 2.84]}, "guest_Voronoi_volume_A3": 13.3, "largest_move_of_the_host_A": 0.09, "guest_Bader_charge_e": 0.07}}], "cohesion": {"method": "The cell is parted at the weakest cut that was found for the clean boundary (others may be as weak) by 13 Å of vacuum, with a dipole correction, and relaxed. The change in the work of separation is the guest's energy on the faces less that in its lowest form at the boundary (Rice and Wang's measure), so a positive one strengthens it and a negative one embrittles it. This is ideal brittle parting, with no plasticity, and it matters only as far as the guest gathers there. r²SCAN relaxed 3 of the potential's forms on the faces.", "lab_check": "This sort passed its lab check, of the sign of a guest's effect on cohesion in metals. Most of those measurements are loose, and the size of the change is unchecked.", "doubts": ["Some of these results are doubtful; see the notes after them."], "with_the_guest_in_its_lowest_form_on_or_just_under_either_face": {"form": "in place of Ru, in the outermost plane of a face", "r²SCAN": {"site_without_the_guest": {"neighbours": "6 Ru at a mean 2.60 Å"}, "guest_to_neighbours_A": {"Ru": [2.56, 2.57, 2.62, 2.62, 2.63, 2.69]}, "largest_move_of_the_host_A": 0.05, "guest_Bader_charge_e": 0.04, "change_in_work_function_eV": 0.05, "segregation_energy_eV": -1.49}, "change_in_work_of_separation_eV_per_guest": {"r²SCAN": -0.78, "PBEsol": -0.86, "RPBE": -0.84}, "at_this_coverage": {"r²SCAN": {"J_m2": -0.13, "percent_of_the_clean_work": -2.6}}, "agreement": "The methods agree on the sign. In r²SCAN, PBEsol and RPBE it lowers the work of separation of the boundary. They span 0.08 eV, or 9% of the largest."}, "with_the_guest_left_where_that_cut_finds_it": {"form": "in place of Ru, in the outermost plane of a face", "r²SCAN": {"site_without_the_guest": {"neighbours": "7 Ru at a mean 2.62 Å"}, "guest_to_neighbours_A": {"Ru": [2.55, 2.6, 2.61, 2.62, 2.66, 2.66, 2.68]}, "largest_move_of_the_host_A": 0.07, "guest_Bader_charge_e": 0.02, "change_in_work_function_eV": 0.01, "segregation_energy_eV": -1.46}, "change_in_work_of_separation_eV_per_guest": {"r²SCAN": -0.76, "PBEsol": -0.81, "RPBE": -0.81}, "at_this_coverage": {"r²SCAN": {"J_m2": -0.13, "percent_of_the_clean_work": -2.6}}, "agreement": "The methods agree on the sign. In r²SCAN, PBEsol and RPBE it lowers the work of this parting, which isn't the easiest. They span 0.05 eV, or 6% of the largest."}, "notes_on_the_results": {"doubts": ["In r²SCAN, on the faces, the cell without the guest is magnetic, which may be an artefact."]}}, "structure": {"about": "The lowest form at the boundary, relaxed in r²SCAN, in Å, from the guest outwards. The boundary is normal to z.", "cell": [[8.669, 6.17, 0.0], [-6.474, 6.17, 0.0], [0.0, 0.0, 24.867]], "atoms": "Cu 0.00 0.00 0.00; Ru 0.46 -0.41 -2.32; Ru -0.68 -0.24 2.44; Ru 0.76 1.91 1.52; Ru -2.50 0.22 0.64; Ru 1.11 -1.91 1.35; Ru -0.96 2.39 -0.45; Ru 2.55 0.20 0.65; Ru -1.40 -2.22 0.56; Ru -2.10 -0.70 -1.56; Ru 1.75 1.81 -1.25; Ru 2.92 -0.72 -1.60; Ru -1.77 2.15 2.23; Ru 1.85 0.05 3.14; Ru -1.40 1.26 -3.18; Ru 0.49 -3.77 -0.45; Ru 1.52 -2.75 -2.41; Ru -3.31 1.79 -1.24; Ru -1.01 -2.54 -3.07; Ru 0.11 3.40 -2.41; Ru 3.67 -2.20 0.55; Ru 1.13 1.52 -3.90; Ru 0.05 1.71 4.11; Ru -3.20 0.05 3.13; Ru 0.42 -2.06 3.96; Ru -0.34 4.28 1.37; Ru -2.11 -2.35 3.23; Ru 3.29 2.15 2.23; Ru 2.23 3.96 0.56; Ru -3.97 -1.89 1.39; Ru -0.34 -4.03 2.24; Ru 4.12 2.42 -0.46; Ru 2.26 -0.84 -4.15; Ru -0.28 -0.55 -4.82; Ru -4.29 1.89 1.50; Ru -1.86 -4.39 -1.25; Ru 2.94 -2.35 3.23; Ru 4.36 -0.24 2.45; Ru 3.65 1.25 -3.18; Ru 5.03 -0.03 -0.11; Ru -5.06 -0.05 -0.10; Ru -3.51 -2.75 -2.41; Ru -2.78 -0.85 -4.16; Ru -4.57 -0.43 -2.36; Ru -1.39 -0.41 4.99; Ru 1.51 3.81 3.22; Ru -2.84 -4.25 1.48; Ru -2.44 3.63 -3.08; Ru 2.62 3.63 -3.08; Ru -3.92 1.53 -3.92; Ru -2.47 2.01 4.84; Ru -1.02 4.11 3.96; Ru 1.13 -0.10 5.71; Ru 2.58 2.00 4.83; Ru 0.80 -2.97 -4.96; Ru 0.03 -4.92 -3.18; Ru 1.50 5.44 -1.60; Ru -0.62 3.20 -4.96; Ru 5.52 -0.43 -2.35; Ru -1.06 -5.97 0.66; Ru 3.66 -0.41 5.00; Ru -5.73 -0.24 2.46; Ru -2.08 1.10 -5.81; Ru -4.64 -2.06 3.97; Ru -1.04 -4.17 4.83; Ru -1.71 -2.67 -5.68; Ru -2.48 -4.64 -3.91; Ru 2.96 1.10 -5.81; Ru -4.99 1.71 4.11; Ru 0.44 1.39 -6.56; Ru 2.21 -2.52 5.86; Ru 5.10 1.71 4.11; Ru 0.85 5.32 -4.17; Ru 4.76 -0.55 -4.84; Ru -3.92 -0.10 5.71; Ru 1.91 3.49 -5.69; Ru 0.79 3.65 5.86; Ru -0.69 1.54 6.74; Ru 1.51 -1.03 -6.71; Ru -2.84 -2.52 5.86; Ru -0.31 -2.23 6.61; Ru 3.34 -2.67 -5.68; Ru -4.24 -2.97 -4.97; Ru -5.33 -0.55 -4.84; Ru -1.01 -0.72 -7.42; Ru 6.89 0.05 3.14; Ru -3.53 -1.03 -6.71; Ru -0.66 -5.07 -5.81; Ru -1.74 3.93 6.61; Ru -2.11 -0.58 7.58; Ru 1.85 1.84 7.46; Ru -4.61 1.39 -6.56; Ru 2.94 -0.58 7.58; Ru -6.44 -0.41 5.00; Ru 4.36 1.54 6.74; Ru 0.74 -4.63 6.74; Ru 0.06 -3.14 -7.59; Ru 0.39 -0.29 8.26; Ru -1.36 3.03 -7.59; Ru -3.20 1.84 7.46; Ru 3.31 3.93 6.61; Ru 6.17 -0.10 5.71; Ru 0.09 5.14 -6.71; Ru 4.04 -0.72 -7.42; Ru 5.48 1.39 -6.56; Ru 2.23 0.92 -8.45; Ru -1.77 -4.33 7.46; Ru -2.82 0.92 -8.45; Ru 3.69 3.03 -7.59; Ru 1.16 3.32 -8.31; Ru 1.52 -2.66 8.51; Ru -2.46 -2.85 -8.31; Ru 2.59 -2.85 -8.31; Ru 0.10 3.51 8.51; Ru -0.30 1.21 -9.18; Ru 0.79 -1.19 -9.29; Ru -4.66 -0.28 8.26; Ru 1.51 5.59 7.58; Ru -1.38 1.40 9.34; Ru -3.52 -2.66 8.51; Ru -0.99 -2.38 9.24; Ru -6.06 -0.72 -7.42; Ru 5.44 -0.28 8.26; Ru -1.39 -5.25 -8.45; Ru 3.67 1.40 9.34; Ru -1.73 -0.90 -9.97; Ru 1.13 1.63 10.01; Ru -4.25 -1.19 -9.29; Ru 2.63 3.79 9.24; Ru 2.20 -0.70 10.07; Ru 4.06 -2.38 9.24; Ru 4.75 1.21 -9.19; Ru 0.05 -4.76 9.34; Ru -2.85 -0.70 10.07; Ru 3.32 -0.90 -9.97; Ru -5.34 1.21 -9.19; Ru -0.64 -3.29 -10.19; Ru -2.07 2.88 -10.19; Ru -0.26 -0.40 10.84; Ru -3.92 1.63 10.01; Ru 2.98 2.88 -10.19; Ru 5.84 -1.19 -9.29; Ru 1.54 0.76 -11.05; Ru -2.49 -4.54 10.01; Ru 0.45 3.14 -10.94; Ru 1.89 5.27 -9.97; Ru 0.77 5.47 10.07; Ru 1.87 -3.03 -10.94; Ru 0.88 -2.93 11.19; Ru -3.50 0.76 -11.05; Ru -0.55 3.24 11.19; Ru -3.17 -3.03 -10.94; Ru 0.06 -1.35 -11.76; Ru 4.79 -0.40 10.84; Ru -1.02 1.06 -11.86; Ru -5.30 -0.40 10.84; Ru -4.17 -2.93 11.19; Ru 2.14 2.62 11.99; Ru 4.02 1.06 -11.86; Ru -1.48 -3.55 11.99; Ru -2.91 2.62 11.99; Ru -2.41 -1.09 12.33; Ru 2.64 -1.09 12.33; Ru -4.99 -1.35 -11.76; Ru 6.59 0.76 -11.05; Ru 5.11 -1.35 -11.76; Ru -6.07 1.06 -11.86; Ru 1.21 5.08 12.33"}, "run_times": ["relaxations with the learned potential PET-MAD, which propose the guest's sites, 3 runs (96 to 168 atoms): 173 to 301 s each on 16 vCPUs (AMD EPYC).", "r²SCAN relaxation, 3 runs (96 to 97 atoms): 79 to 297 s each on 8 vCPUs (AMD EPYC).", "r²SCAN single point, with a search for lower electronic states, in the DFT code, 2 runs (96 atoms): 659 to 863 s each on 8 vCPUs (AMD EPYC).", "PBEsol stresses of the perfect crystal, for its lattice, in the DFT code (2 atoms): 13 s on 16 vCPUs (AMD EPYC).", "PBEsol single point, with a search for lower electronic states, in the DFT code, 2 runs (96 atoms): 295 to 417 s each on 8 vCPUs (AMD EPYC).", "RPBE stresses of the perfect crystal, for its lattice, in the DFT code (2 atoms): 13 s on 16 vCPUs (AMD EPYC).", "RPBE single point, with a search for lower electronic states, in the DFT code, 2 runs (96 atoms): 255 to 420 s each on 8 vCPUs (AMD EPYC).", "r²SCAN relaxation (168 atoms): 267 s on 16 vCPUs (AMD EPYC).", "r²SCAN relaxation, 16 runs (168 to 169 atoms): 12 to 88 s each on one H200.", "r²SCAN single point, with a search for lower electronic states, in the DFT code (168 atoms): 1,562 s on 16 vCPUs (Intel Xeon).", "r²SCAN single point, with a search for lower electronic states, in the DFT code, 13 runs (168 atoms): 56 to 247 s each on one H200.", "PBEsol single point, with a search for lower electronic states, in the DFT code, 2 runs (168 atoms): 880 to 982 s each on 16 vCPUs (AMD EPYC, Intel Xeon).", "RPBE single point, with a search for lower electronic states, in the DFT code, 2 runs (168 atoms): 608 to 891 s each on 16 vCPUs (AMD EPYC, Intel Xeon).", "r²SCAN relaxation, in which at least one calculation stopped for want of memory, 2 runs: 497 to 610 s each on 16 vCPUs (AMD EPYC, Intel Xeon).", "PBEsol single point, with a search for lower electronic states, in the DFT code, 3 runs (168 atoms): 38 to 41 s each on one H200.", "RPBE single point, with a search for lower electronic states, in the DFT code, 3 runs (168 atoms): 48 to 61 s each on one H200."]}